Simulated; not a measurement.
{"formula": "BaCmF5", "space_group": "C2/c", "property": "magnetic ordering temperature, exchange couplings and magnons", "method": {"name": "r²SCAN fit to collinear orders' energies, with a classical Monte Carlo", "program": "The DFT code and UppASD 6.0.2", "known_error": "Our tests had too few crystals with such spins to give its error."}, "notes": ["The couplings are from the energies of collinear orders, with the relaxed crystal held. 15 runs were made, in cells of up to 28 atoms. The k-meshes have 20 to 40 points.", "The Curie–Weiss temperature is much rougher than an ordering temperature, and can have the wrong sign where couplings compete.", "With the same couplings, quantum spins S would have mean-field and Curie–Weiss temperatures (S + 1)/S times as large as these classical ones.", "The remaining notes are on the crystal's structure and ground state.", "Nearly all the compounds of Cm from which the hull is built are copies of like elements' compounds, so a missing competing phase is likelier than usual.", "The gap of a halide in r²SCAN is typically 25 to 35% too narrow, by our tests.", "With spin–orbit coupling a gap in r²SCAN is usually too narrow, so it needn't be nearer the real one than the gap without.", "r²SCAN can choose the wrong magnetic order, or give one to a crystal that really has none."], "caution": "Some of these results are doubtful; see the notes after them.", "structure": {"cell": {"a": 4.49, "b": 16.518, "c": 6.007, "beta": 92.72}, "sites": [["Ba", "4e", 0, 0.1753, 0.25], ["Cm", "4e", 0, 0.4245, 0.25], ["F", "4e", 0, 0.8766, 0.25], ["F", "8f", 0.0097, 0.3125, 0.0039], ["F", "8f", 0.2325, 0.4627, 0.5982]], "relaxed_in": "r²SCAN", "starting_structure": "a guess, made by putting other elements into another crystal's structure, with its cell estimated from like compounds, by learned potentials and a fit to DFT's volumes"}, "values": {"neel_temperature_K": null}, "ground_state": {"method": "r²SCAN", "program": "dft", "energy_above_hull_meV_per_atom": 20, "magnetic_order": "antiferromagnetic"}, "notes_on_the_results": {"notes": ["Because of the f moments of Cm, none of the figures below is given as a value.", "They are fitted to E = −Σ J e·e over pairs of unit vectors, so a positive J favours parallel spins. There are 7 couplings, out to 7.3 Å, which take in those of longer bonds. Of the couplings, 1 is too small to tell from none, and taken as none. The fit has no separate term for one bond within that reach, at 6.06 Å, so its coupling is either missing or taken in by others. The fit misses the energies by 0.00 meV per spin, where those energies span 1.5 meV per spin. The spins are Cm 7.0 μB, by the orders' net moments. Spin–orbit coupling is left out, and the functional describes the f moments of Cm badly, so what follows may be far from the truth.", "The chief couplings in meV, each with the first atom's number of such neighbours and how their spins lie: Cm–Cm −0.60 (2 at 3.90 Å, opposed), −0.16 (2 at 4.49 Å, opposed), 0.00 (2 at 5.84 Å, parallel), 0.00 (2 at 6.83 Å, half opposed), 0.00 (2 at 6.92 Å, half opposed), 0.00 (2 at 7.33 Å, opposed).", "All of one atom's couplings add up to: Cm +1.53 meV. In such a sum each counts as positive where it favours this order. In the model, parallel spins lie 1.5 meV per spin above this order, with the structure held.", "In the model this order is stable against every small turn, so no spiral, canting or other order lies lower.", "In a classical Monte Carlo (UppASD) it orders at 2.0 K, against 5.9 K in mean field. In one direction its order has next to no stiffness, since its layers or chains are hardly coupled or since couplings cancel, and a lone layer or chain of such spins never quite orders. So the Monte Carlo's figure is only an estimate: the temperature at which the order spreads across the finite sample that was simulated, or across one of its layers. Whether and where the real crystal orders would depend on its anisotropy and on quantum fluctuations, which are left out. The Curie–Weiss temperature is −5.9 K for these classical spins.", "Magnons, by UppASD's linear spin-wave theory without anisotropy: their band is 0.44 meV wide, and long waves travel at 0.18 km/s in the fastest direction. The long waves' speed in the slowest direction couldn't be settled."]}, "run_times": {"this_property": ["r²SCAN single point, 13 runs (28 atoms, spin-polarised): from 16 s to 84 s (both of those: 24 k-points) on 16 vCPUs (Intel Xeon), summing to 8.1 min.", "r²SCAN single point, 2 runs (14 atoms, 40 k-points, spin-polarised): 23 to 82 s each on 4 vCPUs (Intel Xeon).", "UppASD, classical Heisenberg Monte Carlo temperature scan with the model's ground state and spin waves (4 spins and 24 couplings per cell, supercells of some thousands of spins): 40 s on 16 vCPUs (AMD EPYC).", "Together these used 2.5 vCPU-hours."]}}